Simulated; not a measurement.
{"material": "amorphous Si₅₅Mg₄₅ oxynitride with 32% N", "family": "silicate, aluminate and oxynitride glasses", "design": {"Al": 0, "Mg": 45, "Sr": 0, "La": 0, "Y": 0, "Sc": 0, "Ta": 0, "Ti": 0, "nitrogen": 32}, "nominal_atomic_percent": {"Si": 23.54, "Mg": 19.26, "O": 38.89, "N": 18.3}, "method": "One small cell of this glass, which a learned potential quenched from the melt. r²SCAN in the DFT code relaxed the atoms without spin, in a cell whose volume the potential had set, and HSE06 was run on the result. A gap lies between a cell's highest filled and lowest empty levels at Γ, so tail and defect states count. The formation energy is from the elements' crystals and O₂ and N₂ molecules, with no correction. The quench is many orders of magnitude faster than any real melt's, and the glass has no hydrogen or pores, so a deposited film may be denser or lighter. This composition may crystallise, unmix or lose nitrogen when it is really melted.", "check_against_measurements": "None of these values has been checked against measurements.", "atoms_in_the_cell": {"Mg": 15, "N": 14, "O": 30, "Si": 18}, "shows_crystalline_order": false, "formation_energy_ev_per_atom": -2.273, "r2scan_gap_ev": 3.558, "hse06_gap_ev": 4.451, "relaxation": {"converged": true, "steps": 7, "energy_change_ev": -0.091, "largest_force_left_ev_per_angstrom": 0.051}, "structure_from_the_learned_potential": {"cubic_cell_side_angstrom": 9.723, "positions_angstrom": {"Mg": [[8.735, 2.316, 4.888], [2.862, 6.694, 6.932], [5.665, 7.125, 2.25], [2.435, 1.54, 3.183], [5.255, 7.821, 8.465], [6.303, 2.695, 2.614], [4.083, 8.838, 5.392], [9.446, 2.049, 7.639], [7.655, 4.939, 0.139], [7.123, 9.516, 4.832], [6.943, 0.238, 7.643], [2.341, 6.228, 0.114], [1.054, 4.383, 7.127], [7.256, 4.562, 6.911], [3.155, 8.597, 1.735]], "N": [[5.87, 4.982, 2.623], [4.483, 1.681, 1.513], [8.821, 3.061, 0.936], [3.363, 6.536, 2.173], [0.028, 7.595, 6.163], [2.15, 8.87, 9.668], [3.94, 4.235, 0.646], [3.337, 4.629, 3.836], [5.508, 5.426, 5.784], [7.813, 6.298, 4.609], [8.541, 0.527, 6.211], [9.431, 0.164, 1.245], [9.327, 8.422, 8.485], [0.789, 6.29, 3.612]], "O": [[0.445, 7.298, 1.048], [3.23, 1.565, 8.795], [5.965, 6.375, 0.29], [3.975, 6.212, 8.54], [3.492, 8.73, 7.369], [1.26, 6.189, 8.085], [6.15, 4.251, 8.613], [5.091, 8.86, 1.808], [8.333, 5.689, 2.05], [3.68, 0.887, 4.539], [8.141, 1.274, 8.82], [7.83, 3.61, 3.721], [5.764, 7.965, 4.369], [1.815, 9.34, 2.868], [1.962, 2.522, 1.278], [6.317, 1.489, 4.127], [4.71, 2.995, 5.712], [5.557, 0.465, 6.247], [1.021, 4.918, 1.153], [0.322, 1.479, 3.656], [9.051, 3.546, 6.442], [1.275, 0.432, 7.342], [6.522, 7.736, 6.858], [5.733, 9.606, 9.187], [9.013, 8.62, 3.712], [6.974, 1.144, 1.478], [0.98, 3.262, 8.713], [2.816, 4.749, 6.377], [2.981, 7.224, 4.98], [8.436, 5.729, 8.126]], "Si": [[0.473, 8.733, 0.219], [5.043, 1.538, 5.15], [5.02, 5.181, 9.313], [3.462, 2.477, 0.476], [9.511, 6.87, 7.767], [9.321, 7.182, 4.56], [2.629, 0.059, 8.318], [5.534, 0.448, 0.982], [0.248, 0.043, 2.899], [0.691, 3.379, 0.577], [9.636, 9.208, 6.908], [4.125, 4.496, 5.434], [7.404, 5.099, 3.379], [4.175, 4.949, 2.321], [0.208, 6.042, 2.029], [8.39, 1.447, 0.67], [6.322, 6.852, 5.478], [2.571, 6.255, 3.739]]}}, "structure_relaxed_by_dft": {"cubic_cell_side_angstrom": 9.723, "positions_angstrom": {"Mg": [[8.754, 2.327, 4.883], [2.862, 6.679, 6.921], [5.628, 7.142, 2.282], [2.442, 1.537, 3.155], [5.28, 7.82, 8.442], [6.381, 2.679, 2.602], [4.053, 8.858, 5.37], [9.43, 2.031, 7.635], [7.634, 4.961, 0.149], [7.103, 9.508, 4.892], [6.924, 0.275, 7.654], [2.365, 6.172, 0.108], [1.073, 4.343, 7.152], [7.266, 4.574, 6.915], [3.137, 8.588, 1.711]], "N": [[5.871, 4.954, 2.626], [4.501, 1.708, 1.5], [8.794, 3.034, 0.991], [3.366, 6.54, 2.172], [0.03, 7.593, 6.168], [2.152, 8.884, 9.657], [3.916, 4.26, 0.633], [3.355, 4.636, 3.829], [5.484, 5.46, 5.809], [7.806, 6.308, 4.609], [8.534, 0.544, 6.22], [9.456, 0.168, 1.253], [9.335, 8.425, 8.475], [0.789, 6.301, 3.603]], "O": [[0.453, 7.281, 1.031], [3.23, 1.576, 8.792], [5.952, 6.375, 0.3], [3.987, 6.22, 8.528], [3.491, 8.741, 7.354], [1.262, 6.168, 8.082], [6.146, 4.254, 8.616], [5.065, 8.871, 1.814], [8.324, 5.705, 2.043], [3.709, 0.908, 4.497], [8.13, 1.276, 8.831], [7.847, 3.63, 3.745], [5.751, 7.964, 4.366], [1.822, 9.318, 2.883], [1.961, 2.507, 1.292], [6.356, 1.489, 4.131], [4.754, 3.004, 5.681], [5.547, 0.464, 6.231], [1.002, 4.908, 1.147], [0.329, 1.467, 3.654], [9.063, 3.537, 6.445], [1.264, 0.446, 7.341], [6.549, 7.752, 6.838], [5.701, 9.608, 9.18], [9.019, 8.634, 3.729], [6.975, 1.097, 1.477], [0.951, 3.247, 8.748], [2.822, 4.731, 6.374], [2.968, 7.213, 4.975], [8.427, 5.743, 8.142]], "Si": [[0.478, 8.735, 0.21], [5.066, 1.539, 5.128], [5.021, 5.192, 9.307], [3.458, 2.486, 0.47], [9.519, 6.869, 7.777], [9.318, 7.188, 4.565], [2.626, 0.072, 8.302], [5.516, 0.446, 0.975], [0.268, 0.037, 2.908], [0.662, 3.346, 0.611], [9.628, 9.21, 6.901], [4.138, 4.494, 5.435], [7.396, 5.103, 3.388], [4.181, 4.95, 2.313], [0.199, 6.038, 2.025], [8.384, 1.421, 0.681], [6.31, 6.862, 5.477], [2.569, 6.25, 3.733]]}}, "run_times": ["a learned potential's quench at 7 K/ps in LAMMPS, 4 melts to a run, 4 runs (397 to 404 atoms): 4,536 to 4,929 s each on 4 vCPUs (AMD EPYC).", "a learned potential's quench of 6 small cells in LAMMPS (77 atoms): 355 s on 4 vCPUs (AMD EPYC).", "r²SCAN relaxation, 6 runs (77 atoms): 13 to 45 s each on 16 vCPUs (AMD EPYC).", "r²SCAN single point, 6 runs (77 atoms): 5 to 9 s each on 16 vCPUs (AMD EPYC).", "HSE06 single point, 6 runs (77 atoms): 15 to 44 s each on 16 vCPUs (AMD EPYC, Intel Xeon)."]}